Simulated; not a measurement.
{"formula": "Mg3Ga2Cr12Se24", "space_group": "I-4m2", "property": "orbital make-up of the electronic states", "method": {"name": "r²SCAN, with Löwdin's projections of the states", "program": "our DFT code", "known_error": "In our tests on 61 crystals, our DFT code and VASP agreed within 0.05 eV on a centre and 1 point on a share nine times in ten, but another choice of orbitals often changes a share by 10 to 60% of itself, and typically moves a centre by 0.1 eV, or by 0.3 for an early metal's d and 0.7 for a metal's p."}, "notes": ["Our DFT code projects the states on free atoms' orbitals, made orthogonal by Löwdin's method, and our own script averages over energy, so counts and shares are approximate.", "A shell's centre is the mean energy of the middle 80% of its filled states, over all its element's atoms, and its marks are the means around their 10% and 90% points. Its count includes its share of the bonds, so a formally empty shell has one too.", "Energies are from the valence-band top, and states are counted down to −17 eV. A shell may have gaps between its marks, so its centre is a mean and needn't be a level. Weight in a distant band can pull a mark far out, and the centre too.", "The shares of the highest filled and the lowest empty state are means over any states that are degenerate with them. Those within 0.3 eV can differ, since a flatter band nearby can outweigh that state.", "The rest of the states lies in shells that aren't named, such as most elements' outer s, or in no orbital, as between the atoms. Most metals' empty p shells aren't projected on, so their neighbours' counts and shares take in part of that weight.", "These states are calculated without spin–orbit coupling, which would split Se 4p.", "The remaining notes are on the crystal's structure and ground state.", "r²SCAN can choose the wrong magnetic order, or give one to a crystal that really has none."], "caution": "The crystal's structure or ground state is in some doubt; see the notes after the results.", "values": {"filled_shells": {"Ga 4s": {"electrons_per_atom": 1.1, "centre_eV": -7.62, "lower_mark_eV": -13.7, "upper_mark_eV": -4.0}, "Ga 4p": {"electrons_per_atom": 1.7, "centre_eV": null, "lower_mark_eV": null, "upper_mark_eV": -1.9}, "Cr 3d": {"electrons_per_atom": 4.7, "centre_eV": -2.17, "lower_mark_eV": -4.6, "upper_mark_eV": -1.0}, "Se 4p": {"electrons_per_atom": 4.7, "centre_eV": -2.86, "lower_mark_eV": -4.8, "upper_mark_eV": -1.0}}, "shares_within_0.3_eV_of_the_valence_band_top_percent": {"Se 4p": 70, "Cr 3d": 26, "the rest": 4}, "shares_within_0.3_eV_of_the_conduction_band_bottom_percent": {"Cr 3d": 53, "Se 4p": 21, "Ga 4s": 11, "Ga 4p": 1, "the rest": 13}, "shares_of_the_highest_filled_state_percent": {"Se 4p": 78, "Cr 3d": 18, "Ga 4p": 1, "the rest": 3}, "shares_of_the_lowest_empty_state_percent": {"Cr 3d": 37, "Ga 4s": 29, "Se 4p": 18, "the rest": 16}, "other_spins_edge_below_the_valence_band_top_eV": 0.25, "other_spins_edge_above_the_conduction_band_bottom_eV": 0.13, "top_and_bottom_have_opposite_spins": true}, "structure": {"cell": {"a": 7.51, "c": 31.829}, "sites": [["Mg", "2a", 0, 0, 0], ["Mg", "4f", 0, 0.5, 0.084], ["Ga", "4e", 0, 0, 0.3301], ["Cr", "8i", 0.2353, 0, 0.7919], ["Cr", "8i", 0.248, 0, 0.1287], ["Cr", "8i", 0.2483, 0, 0.4574], ["Se", "8i", 0.2239, 0, 0.8703], ["Se", "8i", 0.2278, 0, 0.5372], ["Se", "8i", 0.2325, 0, 0.2068], ["Se", "8i", 0.265, 0, 0.376], ["Se", "8i", 0.2704, 0, 0.7115], ["Se", "8i", 0.2747, 0, 0.0476]], "relaxed_in": "r²SCAN", "starting_structure": "a guess, made by putting other elements into another crystal's structure, and relaxing or resizing it with learned potentials"}, "ground_state": {"method": "r²SCAN", "program": "our DFT code", "energy_above_hull_meV_per_atom": 2, "magnetic_order": "ferromagnetic"}, "notes_on_the_results": {"notes": ["Part of Ga 4p lies far down, among the s bands, which pull its lower mark down to −13.2 eV, and can pull its centre too, which comes out at −6.21 eV, so neither is given as a value.", "The remaining notes are on the crystal's structure and ground state.", "The gap depends on the magnetic order: on the k-points of the final runs in r²SCAN, an order with opposed spins at +1.6 meV per Cr has a gap about 0.3 eV wider than the given order's.", "Without a U, the gap in r²SCAN of a compound with moments on an open d shell can be several times too narrow."]}, "run_times": {"this_property": ["Our DFT code, r²SCAN single point with density of states (41 atoms, 4×4×4 k-mesh, 8×8×8 k-mesh for the density of states, spin-polarised): 16 min on 16 vCPUs (AMD EPYC)."]}}